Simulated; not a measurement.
{"property": "local vibrational modes of a defect", "host": "4H-SiC", "formula": "SiC", "defect": "P on a site of Si paired with an interstitial O", "symbol": "P_Si–O_i", "charge": "+1", "space_group_of_the_host": "P6_3mc", "series": ["Local modes of an interstitial O paired with another defect, in 4H-SiC", "Local modes of P_Si–O_i in 4H-SiC, by charge", "Local modes of P_Si–O_i(+1) across hosts"], "method": "Every value is calculated by DFT, and not measured, in the plane-wave PAW program VASP 6.6.1, and is in the meta-GGA r²SCAN unless it's under another method's name. The cell has 96 sites, on the lattice of r²SCAN in our DFT code, with one mean-value k-point, a cutoff of 500 eV and the PAW files C_GW_new, O_GW_new, P_GW and Si. Its charge has a uniform background, and its forces no correction for that. Each run began with a rough one in PBEsol, from neutral atoms, whose mismatch in charge can set off a BRMIX warning there. The form and spin that it starts from were the lowest at this charge in HSE06, in a search of many sites, shapes and spins in our DFT code, on an earlier build, in which this charge is stable for some Fermi levels. That leaves out states whose carrier spreads into the host's bands. Such a search misses a lower form in about 4% of cases. r²SCAN relaxed that start, and moved each light atom (O#2 and P#1) by ±0.02 Å along three axes. The other force constants began as the perfect supercell's in r²SCAN, with guessed springs for new bonds. Those that a local mode needs were then calculated, by further moves along it, until at least 95% of it lay along calculated moves. That analysis is by our own code. To compare methods, the screened hybrid HSE06 and the GGAs PBEsol and RPBE were each set to relax the defect in that cell, and to move it there along the highest of those modes, up to three (only the highest of a degenerate set), allowing for a small change in their shape. All keep that one lattice. Each method's own would change its values. There is no dispersion term, spin–orbit coupling, temperature or zero-point expansion of the lattice.", "lab_check": "For modes of heavier atoms, r²SCAN passed a check against 45 measured lines in semiconductors, with none in an oxide. It found no mode for one. Its harmonic values of the rest were 2.0% off on average and 9% at worst, and its changes between defects in one host were 8% off, with the right sign in 269 of the 270 that were over 3%. HSE06 was about 2% off, and PBEsol and RPBE 3 to 4% too low. Over both H and heavier atoms, 45 isotope shifts were 4.6% off. Most of the measured lines were read in abstracts, reviews and tables, and no mode in a gap of the host's bands was among them.", "known_error": "In 95 defects in oxides, nitrides and other crystals with wide gaps, a cell of about twice this size changed local modes by 0.5% on average and 2.6% at most, but for one that relaxed otherwise. A 2×2×2 k-mesh changed those of about 120 defects by 0.2% on average and 3% at most. Harder PAW files at 950 eV changed 115 defects' modes by 0.5% on average and 7% at most. Moving every atom changed three defects' by at most 0.2%. A mode near a band's edge can count as local in one cell and not in another, and one can be missed if it's weakly localised, above all in a gap, or if it lies mostly on a displaced neighbour. Under 1,000 cm⁻¹ HSE06's values, which come from its forces, are now and then rough. ", "definitions": "A local mode here lies outside the perfect crystal's phonon bands (over 1% above their top, or in a gap and 2.5% clear of them), and has at least 30% of its kinetic energy on the light atoms and their neighbours. The defect's other atoms may have modes of their own, which are given apart, and only where they were calculated and lie over 2% above the bands. The point group is that of the atoms within about 3 Å of the defect, to 0.05 Å. Modes that it makes degenerate are given as one, at their mean, since the cell's shape and its k-points can split them, and can lower the point group too. Wavenumbers are harmonic unless they're called anharmonic, and are for each element's commonest isotope. Whether a mode shows in infrared absorption or Raman scattering isn't calculated. A light atom's force constants and own wavenumbers are with every other atom held, along its three principal axes, and aren't lines of a spectrum. Its quartiles are those of the wavenumbers among which its kinetic energy along that axis is shared once all atoms move. Inside the host's bands these are rough, since they rest mostly on the perfect crystal's force constants, and are no sharp lines. A small v is a vacancy.", "structure_in_r²SCAN": {"shape": "One P lies on a 4-fold site of Si, with 4 C at 1.78 to 1.82 Å. One O lies 0.95 Å from a 4-fold site of C, with 1 C at 1.40 Å and 2 Si at 1.61 to 1.99 Å. Those two atoms are 2.60 Å apart. Of the host's other atoms, these have drawn apart: Si–C from 1.90 to 2.78 Å.", "point_group": "C1", "atoms_Å": {"P#1": "0.000 0.000 0.000", "O#2": "2.026 -0.546 -1.534", "C#3": "1.510 -0.897 -0.285", "Si#4": "1.667 -0.879 -3.063", "C#5": "0.039 -0.004 1.790", "C#6": "-1.421 -0.871 -0.719", "C#7": "0.073 1.672 -0.717", "Si#8": "3.178 0.011 -0.013"}, "largest_force_left_eV/Å": 0.007}, "electrons_in_r²SCAN": {"net_spin_μB": 0, "least_gap_within_one_spin_at_the_k_point_eV": 3.01, "energies_of_other_net_spins_above_it_unrelaxed_eV": {"2 μB": 2.97}}, "top_of_the_host's_phonon_bands_in_r²SCAN": "956 cm⁻¹, from the force constants of a perfect cell of 160 sites. Those lack the long-range field of the longest longitudinal optical waves, which may lie higher, or in a gap. Without that field a gap among the optical bands can also close, and a mode in it then isn't listed.", "local_modes": [{"r²SCAN_wavenumber_cm⁻¹": 1276, "degeneracy": 1, "lies": "33% above the host's phonon bands", "motion": "O#2 moves to and fro between C#3 and Si#4, lengthening one distance as it shortens the other: an asymmetric stretch.", "shares_of_its_kinetic_energy": {"O#2": 0.59, "C#3": 0.35, "Si#4": 0.04}, "moves_for_a_longest_of_1": {"O#2": "0.15 0.08 -0.99", "C#3": "-0.39 -0.26 0.75", "Si#4": "0.06 0.05 0.17"}, "changes_of_bonds_with_those_moves": {"O#2–C#3": 1.84, "O#2–Si#4": -1.08, "O#2–Si#8": 0.69, "P#1–C#3": -0.35}, "direction_of_O#2's_move": "10° from the c axis", "isotopes_in_r²SCAN": [{"change": "¹⁸O in place of ¹⁶O at O#2", "wavenumber_cm⁻¹": 1234, "shift_cm⁻¹": -42.1}, {"change": "¹³C in place of ¹²C at C#3", "wavenumber_cm⁻¹": 1260, "shift_cm⁻¹": -16.9}], "by_method_cm⁻¹": {"r²SCAN": 1276, "HSE06": 1324, "PBEsol": 1260, "RPBE": 1248}, "methods'_range_as_%_of_their_mean": 6.0}, {"r²SCAN_wavenumber_cm⁻¹": 712, "degeneracy": 1, "lies": "in the gap between the host's phonon bands, from 627 to 740 cm⁻¹", "motion": "It's mostly a motion of other atoms, with under a tenth of its kinetic energy on O#2 and P#1.", "shares_of_its_kinetic_energy": {"C#7": 0.37, "C#6": 0.21, "C#5": 0.17, "C#3": 0.02}, "moves_for_a_longest_of_1": {"O#2": "-0.05 -0.03 -0.01", "C#3": "-0.15 -0.10 -0.16", "Si#4": "-0.01 0.01 0.06", "C#5": "-0.29 -0.63 -0.01", "C#6": "0.06 0.43 -0.62", "C#7": "0.24 0.45 0.86", "Si#8": "0.04 0.01 0.03"}, "changes_of_bonds_with_those_moves": {"P#1–C#7": 0.11}, "by_method_cm⁻¹": {"r²SCAN": 712, "HSE06": 719, "PBEsol": 704, "RPBE": 710}, "methods'_range_as_%_of_their_mean": 2.1}, {"r²SCAN_wavenumber_cm⁻¹": 702, "degeneracy": 1, "lies": "in the gap between the host's phonon bands, from 627 to 740 cm⁻¹", "motion": "It's mostly a motion of other atoms, with under a tenth of its kinetic energy on O#2 and P#1.", "shares_of_its_kinetic_energy": {"C#3": 0.33, "C#6": 0.23, "C#7": 0.14, "Si#8": 0.06, "C#5": 0.03}, "moves_for_a_longest_of_1": {"P#1": "0.09 -0.01 0.01", "O#2": "-0.16 -0.10 0.03", "C#3": "-0.64 -0.53 -0.56", "Si#4": "0.01 0.02 0.14", "C#5": "0.27 0.16 0.02", "C#6": "-0.61 0.42 0.39", "C#7": "0.61 -0.15 -0.19", "Si#8": "0.22 0.11 0.09"}, "changes_of_bonds_with_those_moves": {"O#2–C#3": -0.24, "O#2–Si#4": -0.17, "O#2–Si#8": 0.33, "P#1–C#3": -0.27, "P#1–C#6": 0.19}, "by_method_cm⁻¹": {"r²SCAN": 702, "HSE06": 713, "PBEsol": 692, "RPBE": 697}, "methods'_range_as_%_of_their_mean": 3.0}], "light_atoms_in_r²SCAN": [{"atom": "O#2", "neighbours_Å": {"C#3": 1.396, "Si#4": 1.606, "Si#8": 1.987}, "principal_axes": [{"axis": "-0.13 -0.04 0.99", "force_constant_eV/Å²": 64.4, "own_wavenumber_cm⁻¹": 1047, "quartiles_cm⁻¹": [550, 1280, 1280]}, {"axis": "0.82 0.56 0.13", "force_constant_eV/Å²": 14.6, "own_wavenumber_cm⁻¹": 498, "quartiles_cm⁻¹": [310, 470, 530]}, {"axis": "-0.56 0.83 -0.03", "force_constant_eV/Å²": 4.18, "own_wavenumber_cm⁻¹": 267, "quartiles_cm⁻¹": [170, 170, 270]}]}, {"atom": "P#1", "neighbours_Å": {"C#3": 1.779, "C#5": 1.791, "C#6": 1.815, "C#7": 1.821}, "principal_axes": [{"axis": "-0.83 0.42 0.36", "force_constant_eV/Å²": 36.3, "own_wavenumber_cm⁻¹": 565, "quartiles_cm⁻¹": [360, 490, 620]}, {"axis": "0.25 -0.29 0.92", "force_constant_eV/Å²": 32.8, "own_wavenumber_cm⁻¹": 537, "quartiles_cm⁻¹": [310, 440, 600]}, {"axis": "0.49 0.86 0.13", "force_constant_eV/Å²": 30.0, "own_wavenumber_cm⁻¹": 513, "quartiles_cm⁻¹": [340, 430, 580]}]}], "bonds_by_method_Å": {"O#2–C#3": {"r²SCAN": 1.396, "HSE06": 1.385, "PBEsol": 1.393, "RPBE": 1.401}, "mean from P#1 to C#3, C#5, C#6 and C#7": {"r²SCAN": 1.801, "HSE06": 1.801, "PBEsol": 1.801, "RPBE": 1.805}}, "host_crystal": {"primitive_cell_Å": ["3.0779 0.0000 0.0000", "-1.5390 2.6655 0.0000", "0.0000 0.0000 10.0772"], "supercell_matrices": {"96 sites": [[4, 2, 0], [-2, 2, 0], [1, 2, 1]]}}, "run_times": ["r²SCAN relaxation, force constants and local modes, in VASP, in the small cell (97 atoms): 3,755 s on 16 vCPUs (Intel Xeon).", "HSE06 relaxation and displacements, in VASP, in the small cell (97 atoms): 1,606 s on 32 vCPUs (AMD EPYC).", "PBEsol relaxation and displacements, in VASP, in the small cell (97 atoms): 526 s on 16 vCPUs (AMD EPYC).", "RPBE relaxation and displacements, in VASP, in the small cell (97 atoms): 376 s on 16 vCPUs (Intel Xeon).", "r²SCAN single point at another spin, in VASP, in the small cell (97 atoms): 176 s on 16 vCPUs (AMD EPYC)."]}